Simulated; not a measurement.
{"formula": "Gd3BiO7", "space_group": "P-1", "property": "altermagnetism and spin splitting", "method": {"name": "r²SCAN", "program": "dft", "known_error": "Its classing of a given order agreed with a second analysis for all 137 antiferromagnets in our tests, so it is as sure as the calculated order and structure."}, "notes": ["These values belong to the calculated collinear order, which may well not be the real one, and another order would have others.", "The values leave out spin–orbit coupling.", "The remaining notes are on the crystal's structure and ground state.", "The gap in r²SCAN is typically 20 to 30% too narrow, by our tests.", "r²SCAN can choose the wrong magnetic order, or give one to a crystal that really has none."], "caution": "The crystal's structure or ground state is in some doubt; see the notes after the results.", "values": {"is_altermagnet": false, "largest_spin_moment_within_a_sphere_μB": 6.87}, "structure": {"cell": {"a": 6.574, "b": 6.569, "c": 7.738, "alpha": 73.08, "beta": 89.76, "gamma": 81.45}, "sites": [["Gd", "2i", 0.2626, 0.479, 0.3856], ["Gd", "2i", 0.2689, 0.4638, 0.8824], ["Gd", "2i", 0.4617, 0.9953, 0.252], ["Bi", "1a", 0, 0, 0], ["Bi", "1b", 0, 0, 0.5], ["O", "2i", 0.0691, 0.6571, 0.6189], ["O", "2i", 0.0745, 0.6729, 0.039], ["O", "2i", 0.1161, 0.9063, 0.2742], ["O", "2i", 0.294, 0.0714, 0.514], ["O", "2i", 0.2974, 0.0744, 0.9521], ["O", "2i", 0.4427, 0.354, 0.1672], ["O", "2i", 0.4532, 0.3631, 0.6545]], "relaxed_in": "r²SCAN", "starting_structure": "a guess, made by putting other elements into another crystal's structure, and relaxing or resizing it with learned potentials"}, "ground_state": {"method": "r²SCAN", "program": "dft", "energy_above_hull_meV_per_atom": 0, "magnetic_order": "antiferromagnetic", "kind_of_order_is_decided_in_this_method": false}, "notes_on_the_results": {"notes": ["In the calculated order, spins are parallel out to 3.61 Å, and opposed in all of the Gd1–Gd1 pairs at 3.68 Å and in all of the Gd2–Gd3 pairs at 3.68 Å. An element's sites are numbered as they come in the structure. The real crystal's pattern can be another.", "It isn't an altermagnet, since an inversion takes one spin's atoms to the other's, which makes the two spins' bands the same at every k-point. None of the orders that were searched is one.", "The remaining notes are on the crystal's structure and ground state.", "An estimate puts this formula's other structure higher. It rests on a stored DFT result in the DFT code's r²SCAN+rVV10, shifted by a fit to the scale of the DFT code's r²SCAN. Only the shift depends on a structure that a learned potential relaxed.", "The magnetic order is undecided, since the lowest states are too close to rank with confidence."]}}